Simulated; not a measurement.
{"formula": "InTaF6", "space_group": "P1", "property": "Raman spectrum", "method": {"name": "harmonic modes at Γ, from force constants, Born charges and Raman tensors by perturbation theory in r²SCAN, with Placzek's formula for a powder's areas at 532 nm and 300 K, off resonance", "program": "The DFT code, with our own scripts for the modes, their symmetries and their areas", "known_error": "In our tests on 40 insulators, half of 110 measured Raman lines were met within 1.4%, and nine in ten within 7%; the line of largest area was the one that is measured strongest in 8 of 10 crystals (whose spectra we took from memory), and no efficiency was set against a measured one."}, "notes": ["Strongest means of largest area. Widths aren't calculated, and a narrow line may stand taller.", "Only a few kinds of bond are examined in naming a mode's motion, so it may also stretch others.", "Polar modes are given at their transverse frequencies, with only the Raman area that is scattered within about 15 cm⁻¹ of those. Their longitudinal and oblique waves scatter at other frequencies, and are left out of the lines, the total and the shares.", "Stability away from Γ wasn't calculated.", "The values leave out spin–orbit coupling.", "The remaining notes are on the crystal's structure and ground state.", "The gap of a halide in r²SCAN is typically 25 to 35% too narrow, by our tests.", "With spin–orbit coupling a gap in r²SCAN is usually too narrow, so it needn't be nearer the real one than the gap without."], "caution": "Some of these results are doubtful; see the notes after them.", "values": {"lines_allowed_by_symmetry": 21, "strongest_line_cm-1": 681, "strongest_line_percent_of_area": 48, "strongest_line_efficiency_1e-9_per_cm_per_sr": 120, "total_efficiency_1e-9_per_cm_per_sr": 240, "lines": [{"frequency_cm-1": 6, "symmetry": "A", "area_percent_of_strongest": null, "kinetic_energy_and_motion": "In 70%, F 17%"}, {"frequency_cm-1": 21, "symmetry": "A", "area_percent_of_strongest": null, "kinetic_energy_and_motion": "In 70%, F 18%"}, {"frequency_cm-1": 46, "symmetry": "A", "area_percent_of_strongest": null, "kinetic_energy_and_motion": "In 70%, F 20%"}, {"frequency_cm-1": 77, "symmetry": "A", "area_percent_of_strongest": 6, "kinetic_energy_and_motion": "F 99%; turns TaF₆ groups"}, {"frequency_cm-1": 78, "symmetry": "A", "area_percent_of_strongest": 6, "kinetic_energy_and_motion": "F 100%; turns TaF₆ groups"}, {"frequency_cm-1": 85, "symmetry": "A", "area_percent_of_strongest": 4, "kinetic_energy_and_motion": "F 99%; turns TaF₆ groups"}, {"frequency_cm-1": 132, "symmetry": "A", "area_percent_of_strongest": "<1", "kinetic_energy_and_motion": "F 98%; bends TaF₆ groups"}, {"frequency_cm-1": 133, "symmetry": "A", "area_percent_of_strongest": "<1", "kinetic_energy_and_motion": "F 99%; bends TaF₆ groups"}, {"frequency_cm-1": 148, "symmetry": "A", "area_percent_of_strongest": "<1", "kinetic_energy_and_motion": "F 100%; bends TaF₆ groups"}, {"frequency_cm-1": 193, "symmetry": "A", "area_percent_of_strongest": "<1", "kinetic_energy_and_motion": "F 72%, Ta 27%; bends TaF₆ groups"}, {"frequency_cm-1": 193, "symmetry": "A", "area_percent_of_strongest": "<1", "kinetic_energy_and_motion": "F 72%, Ta 27%; bends TaF₆ groups"}, {"frequency_cm-1": 207, "symmetry": "A", "area_percent_of_strongest": "<1", "kinetic_energy_and_motion": "F 69%, Ta 29%; bends TaF₆ groups"}, {"frequency_cm-1": 259, "symmetry": "A", "area_percent_of_strongest": 35, "kinetic_energy_and_motion": "F 100%; bends TaF₆ groups"}, {"frequency_cm-1": 280, "symmetry": "A", "area_percent_of_strongest": 19, "kinetic_energy_and_motion": "F 100%; bends TaF₆ groups"}, {"frequency_cm-1": 280, "symmetry": "A", "area_percent_of_strongest": 20, "kinetic_energy_and_motion": "F 100%; bends TaF₆ groups"}, {"frequency_cm-1": 542, "symmetry": "A", "area_percent_of_strongest": 1, "kinetic_energy_and_motion": "F 88%; stretches Ta–F antisymmetrically"}, {"frequency_cm-1": 548, "symmetry": "A", "area_percent_of_strongest": "<1", "kinetic_energy_and_motion": "F 86%; stretches Ta–F antisymmetrically"}, {"frequency_cm-1": 550, "symmetry": "A", "area_percent_of_strongest": "<1", "kinetic_energy_and_motion": "F 84%, Ta 15%; stretches Ta–F antisymmetrically"}, {"frequency_cm-1": 573, "symmetry": "A", "area_percent_of_strongest": 6, "kinetic_energy_and_motion": "F 99%; stretches Ta–F antisymmetrically"}, {"frequency_cm-1": 576, "symmetry": "A", "area_percent_of_strongest": 6, "kinetic_energy_and_motion": "F 97%; stretches Ta–F antisymmetrically"}, {"frequency_cm-1": 681, "symmetry": "A", "area_percent_of_strongest": 100, "kinetic_energy_and_motion": "F 100%; stretches Ta–F symmetrically"}], "optical_modes_by_where_symmetry_allows_them": {"Raman and infrared": "21A"}, "mean_electronic_permittivity": 2.69}, "structure": {"cell": {"a": 5.101, "b": 5.101, "c": 5.106, "alpha": 95.93, "beta": 95.88, "gamma": 95.68}, "sites": [["In", "1a", 0, 0, 0], ["Ta", "1a", 0.5097, 0.5145, 0.4759], ["F", "1a", 0.1985, 0.3135, 0.5531], ["F", "1a", 0.3128, 0.6034, 0.1644], ["F", "1a", 0.4264, 0.8262, 0.6745], ["F", "1a", 0.597, 0.2031, 0.2762], ["F", "1a", 0.7113, 0.4345, 0.787], ["F", "1a", 0.8211, 0.7119, 0.3859]], "relaxed_in": "r²SCAN", "starting_structure": "a guess, made by putting other elements into another crystal's structure, and relaxing or resizing it with learned potentials"}, "ground_state": {"method": "r²SCAN", "program": "dft", "energy_above_hull_meV_per_atom": 0, "magnetic_order": "none"}, "notes_on_the_results": {"notes": ["Its lines under 50 cm⁻¹ aren't counted among the strongest, in the shares or in the efficiencies. They lie close to the laser's own line, and their areas go nearly as the inverse square of an unsure frequency. As calculated, and in percent of the strongest line above 50 cm⁻¹, those areas are 26 at 6, 4 at 21 and 2 at 46 cm⁻¹.", "In the vibration at 681 cm⁻¹, with the largest move of an atom taken as 0.1 Å, the first-order changes of length include +0.09 to +0.10 Å for Ta–F (1.90 to 1.92 Å long).", "For the three strongest lines above 50 cm⁻¹, the sites with at least 15% of the kinetic energy are: F1 (19%), F3 (18%), F5 (17%), F2 (16%) and F4 (15%) in the A line at 681 cm⁻¹; F1 (17%), F3 (17%), F6 (17%), F2 (17%), F5 (16%) and F4 (16%) in the A line at 259 cm⁻¹; F6 (27%), F1 (25%) and F2 (16%) in the A line at 280 cm⁻¹. An element's sites are numbered in the structure's order.", "The lowest frequency is too near zero to tell whether the crystal would distort, since for such a vibration a real one under 20 cm⁻¹ can't be told from an imaginary one.", "The polar mode at 6 cm⁻¹ is so soft that a small error in the forces would move it far."]}, "run_times": {"this_property": ["r²SCAN DFPT Γ-point phonons, permittivity and Born charges with their ground state (8 atoms, 90 k-points, further k-points of its own for the field's response): 32 s on 16 vCPUs (Intel Xeon).", "r²SCAN DFPT Raman tensors and χ⁽²⁾ with their ground state (8 atoms, 3×3×3 k-mesh, 4×4×4 k-mesh for the density and further k-points of its own for the field's response): 26 s on 16 vCPUs (AMD EPYC).", "Together these used 15 vCPU-minutes."]}}